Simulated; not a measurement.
{"subject": "Diffusion of Si in place of Cu, with one Cu vacancy, along the (211) twin boundary of CuAl2 (θ phase)", "series": ["Vacancies, alone or with a guest, diffusing along the (211) twin boundary of CuAl2 (θ phase), in which the moving element changes", "Diffusion of Si in place of Cu, with one Cu vacancy, along grain boundaries of CuAl2 (θ phase), in which the boundary changes"], "method": "Plane-wave PAW r²SCAN in our DFT code, at a cutoff of 450 eV, with no spin–orbit coupling, zero-point energy, tunnelling or entropy. The periodic cell has 144 sites and one defect, 8.4 Å from its images. Its size is fixed, as are the atoms at its second boundary, 14.1 Å away. The perfect crystal's cell has 96 sites, and meshes that are about as dense. A learned potential proposed the defect's forms and the hops between them, some of several atoms at once, within about 4.5 Å of the boundary. An optimiser of ours then relaxed on r²SCAN's forces the forms that might be lowest, and the forms and saddles of the lowest routes, aiming at 0.03 eV/Å, on 5 k-points and with a Gaussian smearing of 0.25 eV. Those runs had no spin. It passed by those of the host's hops that the potential, corrected by the case's DFT results, put about 0.3 eV or more under their route's top. Hops in which atoms pass from site to site in a ring round the cell, or that take an antisite about half its width from the rest of the defect, were left out. Each relaxed hop was traced from end to end, in steps that move no atom by more than about 1 Å, so a short one may have no points but its ends and its top. No frequencies were calculated. Each energy is a single point on 27 k-points, with a search for lower electronic states, extrapolated from a smearing of 0.15 eV. There the program solves a few k-points and interpolates to the rest, and the search's trials take a coarser mesh. The other methods are such single points on r²SCAN's deciding structures, on 27 k-points, scaled to their own volume of CuAl2: PBEsol (360 eV, lengths × 1.0011) and RPBE (360 eV, lengths × 1.0199). Lengths, charges and moments are r²SCAN's. A route is a chain of hops that carries Si on without end, at least partly along the named direction, and its migration barrier is its highest point over that defect's lowest form. A guest and its vacancy or extra atom travel together, within about half the cell's width, so routes on which they part are left out. Of the host's atoms only Cu was sent from site to site, so forms and routes with antisites weren't sought, though any that turned up count. They could raise or lower the barrier. Each migration barrier counts from the lowest state in its own cell, so where the boundary binds the mover it can have a higher one than the crystal and still carry more.", "known_errors": "In random cases without a gap, a second search, twice as hard and on another potential, changed the easiest direction's value by 0.03 eV on average (2% of the mean value), and by over 0.1 eV in 4 of 32, and the other direction's by 0.02 eV on average (1% of the mean value), and by over 0.1 eV in 3 of 32. In tests, mostly of metals' grain boundaries, a new search in a cell of about twice the area changed the easiest direction's value by 0.15 eV on average (8% of the mean value), and by over 0.1 eV in 7 of 12, and the other direction's by 0.13 eV on average (6% of the mean value), and by over 0.1 eV in 3 of 11. One ordered boundary or interface at 0 K isn't a real one, which is more disordered and has many routes. ", "lab_check": "Too few measurements could be compared to pass or fail our migration barriers in conducting compounds. The mean error of r²SCAN was 1.56 eV for 3 loosely measured activation energies of guests in films of TiN (205% of their size, with all of ours too high). Such measurements disagree widely, and a film may have open gaps between its grains.", "clean_boundary": {"method": "r²SCAN", "crystal": "θ phase", "disorientation_deg": 68.16, "energy_J_m2": 0.283, "excess_volume_A": -0.0, "work_of_separation_J_m2": 2.2, "roomiest_hole_radius_A": 2.11, "roomiest_hole_radius_in_the_bulk_A": 1.85, "repeat_in_coincidence_cells": 1, "found_by": "A search of 873 trials on interatomic potentials, ranked by the learned PET-MAD, varied the grains' slide, the boundary's number of atoms and its repeat, at the crystal's composition. r²SCAN relaxed the lowest candidates, and this is the lowest of those that ended soundly, or the simplest that ties with it."}, "doubts": ["At the boundary a lone Cu vacancy's lowest route passes through antisites in r²SCAN. Those weren't sought systematically beside the guest, so the guest's barrier may be too high, and its values don't compare with that vacancy's.", "Some of these results are doubtful; see the notes after them."], "in_the_perfect_crystal": [{"defect": "Si in place of Cu, with one Cu vacancy", "searched": {"PET-MAD": {"starts": 111, "forms": 41, "paths": 171}, "r²SCAN": {"forms": 6, "paths": 5, "further_tops_looked_at": 1}}, "forms": [{"form": "A", "Si": {"neighbours_A": {"Cu": [2.41], "Al": [2.57, 2.57, 2.57, 2.57, 2.7, 2.7, 2.7, 2.7]}, "next_atom_beyond_those_A": 4.1, "Voronoi_volume_A3": 14.6, "from_the_nearest_Cu_site_A": 0.12, "Bader_charge_e": -2.33}, "emptiest_Cu_site_before_it_was_emptied": {"neighbours_A": {"Cu": [2.4, 2.4], "Al": [2.56, 2.56, 2.56, 2.56, 2.56, 2.56, 2.56, 2.56]}, "next_atom_beyond_those_A": 4.24, "Voronoi_volume_A3": 12.1}, "nearest_atom_to_that_site_now_A": 2.28, "Si_to_that_A": 2.28, "over_the_lowest_form_eV": {"r²SCAN": 0.0}}, {"form": "B", "Si": {"neighbours_A": {"Cu": [2.35, 2.35], "Al": [2.64, 2.64, 2.64, 2.65, 2.65, 2.65, 2.65, 2.65]}, "next_atom_beyond_those_A": 4.22, "Voronoi_volume_A3": 13.0, "from_the_nearest_Cu_site_A": 0.02, "Bader_charge_e": -2.09}, "emptiest_Cu_site_before_it_was_emptied": {"neighbours_A": {"Cu": [2.4, 2.4], "Al": [2.56, 2.56, 2.56, 2.56, 2.56, 2.56, 2.56, 2.56]}, "next_atom_beyond_those_A": 4.24, "Voronoi_volume_A3": 12.1}, "nearest_atom_to_that_site_now_A": 2.35, "Si_to_that_A": 4.23, "over_the_lowest_form_eV": {"r²SCAN": 0.07}}, {"form": "C", "Si": {"neighbours_A": {"Cu": [2.37, 2.64], "Al": [2.57, 2.61, 2.73, 2.8, 3.02, 3.04, 3.04]}, "next_atom_beyond_those_A": 3.13, "Voronoi_volume_A3": 16.1, "from_the_nearest_Cu_site_A": 2.42, "Bader_charge_e": -1.14}, "antisites": ["Al on Cu, 4.2 Å from the empty site", "Si on Al, 2.6 Å from the empty site"], "element_of_the_empty_site": "Cu", "emptiest_Cu_site_before_it_was_emptied": {"neighbours_A": {"Cu": [2.4, 2.4], "Al": [2.56, 2.56, 2.56, 2.56, 2.56, 2.56, 2.56, 2.56]}, "next_atom_beyond_those_A": 4.24, "Voronoi_volume_A3": 12.1}, "nearest_atom_to_that_site_now_A": 0.08, "Si_to_that_A": 2.69, "host_atoms_well_off_their_sites": 1, "over_the_lowest_form_eV": {"r²SCAN": 0.3}}, {"form": "D", "Si": {"neighbours_A": {"Cu": [2.4, 2.65], "Al": [2.58, 2.62, 2.67, 2.86, 2.99, 3.04, 3.09]}, "next_atom_beyond_those_A": 3.12, "Voronoi_volume_A3": 16.3, "from_the_nearest_Cu_site_A": 2.31, "Bader_charge_e": -1.13}, "antisites": ["Al on Cu, 4.9 Å from the empty site", "Si on Al, 2.6 Å from the empty site"], "element_of_the_empty_site": "Cu", "emptiest_Cu_site_before_it_was_emptied": {"neighbours_A": {"Cu": [2.4, 2.4], "Al": [2.56, 2.56, 2.56, 2.56, 2.56, 2.56, 2.56, 2.56]}, "next_atom_beyond_those_A": 4.24, "Voronoi_volume_A3": 12.1}, "nearest_atom_to_that_site_now_A": 0.14, "Si_to_that_A": 2.79, "host_atoms_well_off_their_sites": 1, "over_the_lowest_form_eV": {"r²SCAN": 0.35}}, {"form": "E", "Si": {"neighbours_A": {"Cu": [2.33, 2.38], "Al": [2.6, 2.6, 2.63, 2.64, 2.66, 2.67, 2.68]}, "next_atom_beyond_those_A": 4.17, "Voronoi_volume_A3": 14.9, "from_the_nearest_Cu_site_A": 0.09}, "antisites": ["Al on Cu, 2.6 Å from the empty site"], "element_of_the_empty_site": "Al", "emptiest_Cu_site_before_it_was_emptied": {"neighbours_A": {"Cu": [2.4, 2.4], "Al": [2.56, 2.56, 2.56, 2.56, 2.56, 2.56, 2.56, 2.56]}, "next_atom_beyond_those_A": 4.24, "Voronoi_volume_A3": 12.1}, "nearest_atom_to_that_site_now_A": 0.25, "Si_to_that_A": 4.79, "host_atoms_well_off_their_sites": 1, "over_the_lowest_form_eV": {"r²SCAN": 0.53}}], "main_hops": [{"hop": 1, "between_forms": ["B", "one that isn't listed"], "atoms_that_move_A": [["Cu", 2.3]], "Cu_at_the_top": {"neighbours_A": {"Al": [2.39, 2.4, 2.41, 2.42]}, "next_atom_beyond_those_A": 3.04, "Voronoi_volume_A3": 15.6}, "top_over_the_lowest_form_eV": {"r²SCAN": 0.97}}, {"hop": 2, "between_forms": ["E", "D"], "atoms_that_move_A": [["Si", 2.23]], "Si_at_the_top": {"neighbours_A": {"Cu": [2.31, 2.71], "Al": [2.48, 2.5, 2.63, 2.72]}, "next_atom_beyond_those_A": 3.26, "Voronoi_volume_A3": 17.4}, "top_over_its_two_ends_eV": {"r²SCAN": [0.48, 0.66]}, "top_over_the_lowest_form_eV": {"r²SCAN": 1.01}}, {"hop": 3, "between_forms": ["D", "C"], "atoms_that_move_A": [["Cu", 2.23]], "Cu_at_the_top": {"neighbours_A": {"Si": [2.31], "Al": [2.41, 2.43, 2.43]}, "next_atom_beyond_those_A": 2.87, "Voronoi_volume_A3": 15.4, "Bader_charge_e": -1.31}, "top_over_its_two_ends_eV": {"r²SCAN": [0.71, 0.76]}, "top_over_the_lowest_form_eV": {"r²SCAN": 1.06}}], "lowest_route_in_any_direction": {"hops_in_a_repeat": 10, "repeat_A": 4.8, "highest_hop": 3, "migration_barrier_eV": {"r²SCAN": 1.06, "PBEsol": 1.03, "RPBE": 0.89}}}], "at_the_boundary": [{"defect": "Si in place of Cu, with one Cu vacancy", "searched": {"PET-MAD": {"starts": 542, "forms": 396, "paths": 630}, "r²SCAN": {"forms": 33, "paths": 21, "further_tops_looked_at": 3}}, "forms": [{"form": "A", "Si": {"height_A": 0.74, "neighbours_A": {"Cu": [2.39, 2.47], "Al": [2.56, 2.57, 2.62, 2.68, 2.78, 2.78, 3.07, 3.1, 3.16]}, "next_atom_beyond_those_A": 3.86, "Voronoi_volume_A3": 15.4, "from_the_nearest_Cu_site_A": 0.23, "Bader_charge_e": -1.66}, "emptiest_Cu_site_before_it_was_emptied": {"height_A": 1.82, "neighbours_A": {"Cu": [2.38, 2.46], "Al": [2.49, 2.52, 2.55, 2.57, 2.57, 2.61, 2.62, 2.71]}, "next_atom_beyond_those_A": 3.57, "Voronoi_volume_A3": 12.7}, "nearest_atom_to_that_site_now_A": 2.2, "Si_to_that_A": 2.2, "over_the_lowest_form_eV": {"r²SCAN": 0.0}}, {"form": "B", "Si": {"height_A": 1.75, "neighbours_A": {"Cu": [2.5], "Al": [2.55, 2.56, 2.61, 2.63, 2.69, 2.74, 2.75, 2.78]}, "next_atom_beyond_those_A": 3.53, "Voronoi_volume_A3": 15.7, "from_the_nearest_Cu_site_A": 0.22, "Bader_charge_e": -2.07}, "emptiest_Cu_site_before_it_was_emptied": {"height_A": 0.71, "neighbours_A": {"Cu": [2.38, 2.42, 2.47], "Al": [2.54, 2.55, 2.56, 2.57, 2.64, 2.67, 2.78]}, "next_atom_beyond_those_A": 3.09, "Voronoi_volume_A3": 12.7}, "nearest_atom_to_that_site_now_A": 2.17, "Si_to_that_A": 2.17, "over_the_lowest_form_eV": {"r²SCAN": 0.34}}, {"form": "C", "Si": {"height_A": 1.53, "neighbours_A": {"Cu": [2.34, 2.52], "Al": [2.6, 2.64, 2.69, 2.79, 2.85, 2.96]}, "next_atom_beyond_those_A": 3.1, "Voronoi_volume_A3": 16.7, "from_the_nearest_Cu_site_A": 2.43}, "antisites": ["Al on Cu, 4.2 Å from the empty site", "Si on Al, 2.5 Å from the empty site"], "element_of_the_empty_site": "Cu", "emptiest_Cu_site_before_it_was_emptied": {"height_A": 0.71, "neighbours_A": {"Cu": [2.38, 2.42, 2.47], "Al": [2.54, 2.55, 2.56, 2.57, 2.64, 2.67, 2.78]}, "next_atom_beyond_those_A": 3.09, "Voronoi_volume_A3": 12.7}, "nearest_atom_to_that_site_now_A": 0.22, "Si_to_that_A": 2.43, "host_atoms_well_off_their_sites": 1, "over_the_lowest_form_eV": {"r²SCAN": 0.46}}, {"form": "D", "Si": {"height_A": 1.88, "neighbours_A": {"Cu": [2.29, 2.4], "Al": [2.58, 2.59, 2.61, 2.62, 2.64, 2.67, 2.74, 2.82]}, "next_atom_beyond_those_A": 3.62, "Voronoi_volume_A3": 13.3, "from_the_nearest_Cu_site_A": 0.09, "Bader_charge_e": -1.92}, "emptiest_Cu_site_before_it_was_emptied": {"height_A": 0.71, "neighbours_A": {"Cu": [2.38, 2.42, 2.47], "Al": [2.54, 2.55, 2.56, 2.57, 2.64, 2.67, 2.78]}, "next_atom_beyond_those_A": 3.09, "Voronoi_volume_A3": 12.7}, "nearest_atom_to_that_site_now_A": 2.26, "Si_to_that_A": 4.29, "over_the_lowest_form_eV": {"r²SCAN": 0.48}}, {"form": "E", "Si": {"height_A": 1.9, "neighbours_A": {"Cu": [2.4], "Al": [2.42, 2.56, 2.6, 2.62, 2.63, 2.71, 2.8, 2.82]}, "next_atom_beyond_those_A": 3.63, "Voronoi_volume_A3": 15.4, "from_the_nearest_Cu_site_A": 0.09, "Bader_charge_e": -2.23}, "antisites": ["Al on Cu, 2.6 Å from the empty site"], "element_of_the_empty_site": "Al", "emptiest_Cu_site_before_it_was_emptied": {"height_A": 0.71, "neighbours_A": {"Cu": [2.38, 2.42, 2.47], "Al": [2.54, 2.55, 2.56, 2.57, 2.64, 2.67, 2.78]}, "next_atom_beyond_those_A": 3.09, "Voronoi_volume_A3": 12.7}, "nearest_atom_to_that_site_now_A": 0.1, "Si_to_that_A": 2.41, "host_atoms_well_off_their_sites": 1, "over_the_lowest_form_eV": {"r²SCAN": 0.81}}], "main_hops": [{"hop": 1, "between_forms": ["C", "D"], "atoms_that_move_A": [["Al", 2.59], ["Si", 2.53]], "Si_at_the_top": {"height_A": 1.68, "neighbours_A": {"Cu": [2.34, 2.35], "Al": [2.62, 2.63, 2.67, 2.68, 2.76, 2.78, 2.85, 2.89]}, "next_atom_beyond_those_A": 3.34, "Voronoi_volume_A3": 14.5, "Bader_charge_e": -1.42}, "top_over_its_two_ends_eV": {"r²SCAN": [0.52, 0.5]}, "top_over_the_lowest_form_eV": {"r²SCAN": 0.98}}, {"hop": 2, "between_forms": ["one that isn't listed", "one that isn't listed"], "atoms_that_move_A": [["Al", 1.9], ["Cu", 1.09]], "Al_at_the_top": {"height_A": 1.74, "neighbours_A": {"Cu": [2.48, 2.63], "Al": [2.63, 2.7, 2.76, 2.76, 2.8, 2.94]}, "next_atom_beyond_those_A": 3.38, "Voronoi_volume_A3": 17.4, "Bader_charge_e": 0.26}, "top_over_the_lowest_form_eV": {"r²SCAN": 1.14}}, {"hop": 3, "between_forms": ["E", "one that isn't listed"], "atoms_that_move_A": [["Cu", 1.99]], "Cu_at_the_top": {"height_A": 0.95, "neighbours_A": {"Al": [2.48, 2.51, 2.51, 2.75, 2.82, 3.09], "Cu": [2.56, 2.77]}, "next_atom_beyond_those_A": 3.17, "Voronoi_volume_A3": 17.1, "Bader_charge_e": -0.91}, "top_over_the_lowest_form_eV": {"r²SCAN": 1.15}}, {"hop": 4, "between_forms": ["E", "B"], "atoms_that_move_A": [["Al", 2.7]], "Al_at_the_top": {"height_A": 0.88, "neighbours_A": {"Si": [2.42], "Al": [2.52, 2.64, 2.65, 2.8], "Cu": [2.7, 2.77, 2.84]}, "next_atom_beyond_those_A": 3.38, "Voronoi_volume_A3": 17.4}, "top_over_its_two_ends_eV": {"r²SCAN": [0.43, 0.9]}, "top_over_the_lowest_form_eV": {"r²SCAN": 1.24}}], "lowest_route_along_[01-1]": {"hops_in_a_repeat": 19, "repeat_A": {"[01-1]": 0.84, "normal to [01-1]": 4.8}, "highest_hop": 4, "migration_barrier_eV": {"r²SCAN": 1.24, "PBEsol": 1.28, "RPBE": 1.05}}, "lowest_route_along_the_normal_to_[01-1]": {"hops_in_a_repeat": 19, "repeat_A": {"[01-1]": 0.84, "normal to [01-1]": 4.8}, "highest_hop": 4, "migration_barrier_eV": {"r²SCAN": 1.24, "PBEsol": 1.28, "RPBE": 1.05}}}], "result": {"in the perfect crystal": {"migration_barrier_eV": {"r²SCAN": 1.06, "PBEsol": 1.03, "RPBE": 0.89}}, "along [01-1]": {"migration_barrier_eV": {"r²SCAN": 1.24, "PBEsol": 1.28, "RPBE": 1.05}}, "along the normal to [01-1]": {"migration_barrier_eV": {"r²SCAN": 1.24, "PBEsol": 1.28, "RPBE": 1.05}}, "segregation_energy_eV_negative_if_bound": {"r²SCAN": -0.53, "PBEsol": -0.51, "RPBE": -0.44}, "easiest_top_over_the_lowest_state_in_the_perfect_crystal_eV": {"r²SCAN": 0.71, "PBEsol": 0.77, "RPBE": 0.61}, "easiest_direction_less_the_perfect_crystal_eV": {"r²SCAN": 0.18, "PBEsol": 0.25, "RPBE": 0.16}, "agreement": "The methods agree on the sign. In r²SCAN, PBEsol and RPBE the migration barrier is higher along the boundary. They span 0.09 eV, or 36% of the largest.", "with_the_segregation_energy_counted": {"about": "That difference plus the segregation energy is the change in the activation energy of the flux that this defect carries, while it's dilute and in equilibrium with the perfect crystal. A strongly bound one soon fills its sites, and then gains less. Another defect may carry more.", "easiest_direction_less_the_perfect_crystal_eV": {"r²SCAN": -0.35, "PBEsol": -0.26, "RPBE": -0.28}, "agreement": "The methods agree on the sign. In r²SCAN, PBEsol and RPBE that flux has a lower activation energy along the boundary. They span 0.09 eV, or 26% of the largest."}, "second_code": "On the same structures and the relaxations' k-points, r²SCAN gives the easiest route a migration barrier of 1.24 eV in our DFT code and 1.22 eV in VASP, 1% apart.", "log10_rates": {"about": "The common logarithm of (kT/h) exp(−E/kT), per second, with that migration barrier as E. The prefactor is assumed, and entropies and correlation are left out, so it may be off by a few powers of ten. It's for a defect that is already there.", "at_100_C": {"easiest direction": {"r²SCAN": -3.9, "PBEsol": -4.4, "RPBE": -1.3, "spread": 3.1}, "perfect crystal": {"r²SCAN": -1.4, "PBEsol": -1.0, "RPBE": 0.9, "spread": 2.3}}, "at_400_C": {"easiest direction": {"r²SCAN": 3.9, "PBEsol": 3.6, "RPBE": 5.3, "spread": 1.7}, "perfect crystal": {"r²SCAN": 5.2, "PBEsol": 5.4, "RPBE": 6.5, "spread": 1.3}}}}, "structures": {"of": "Si in place of Cu, with one Cu vacancy, at the boundary, relaxed in r²SCAN", "cell_A": [[6.8402, -4.8015, 0.0], [1.689, 9.603, 0.0], [0.0, 0.0, 28.1067]], "boundary_at_z_A": 14.05, "symbols": "Al Al Al Al Al Al Al Al Al Al Al Al Al Al Al Al Cu Cu Cu Cu Cu Cu Cu Cu Al Al Al Al Al Al Al Al Al Al Al Al Al Al Al Al Al Al Al Al Al Al Al Al Al Al Al Al Al Al Al Al Al Al Al Al Al Al Al Al Al Al Al Al Al Al Al Al Al Al Al Al Al Al Al Al Al Al Al Al Al Al Al Al Al Al Al Al Al Al Al Al Al Al Al Al Al Al Al Al Cu Cu Cu Cu Cu Cu Cu Cu Cu Cu Cu Cu Cu Cu Cu Cu Cu Cu Cu Cu Cu Cu Cu Cu Cu Cu Cu Cu Cu Cu Cu Cu Cu Cu Cu Cu Cu Cu Si", "lowest_form_A": [[5.3, 4.05, 1.02], [6.82, 1.18, 1.32], [2.38, 4.43, 1.5], [3.8, 1.88, 1.7], [5.43, 0.67, 26.75], [0.71, 0.08, 27.03], [3.82, 3.08, 27.09], [7.02, 2.82, 27.39], [6.14, 8.85, 1.02], [7.67, 5.98, 1.32], [3.22, 9.23, 1.5], [4.64, 6.68, 1.7], [6.27, 5.47, 26.75], [1.55, 4.88, 27.03], [4.67, 7.88, 27.09], [7.87, 7.62, 27.39], [1.46, 2.08, 0.71], [7.63, 3.55, 1.82], [1.59, 2.34, 26.37], [3.09, 0.71, 27.65], [2.31, 6.88, 0.71], [8.48, 8.35, 1.82], [2.43, 7.14, 26.37], [3.93, 5.51, 27.65], [1.46, 2.06, 3.27], [3.85, 4.23, 3.68], [6.16, 2.61, 3.71], [8.48, 4.72, 4.01], [5.3, 0.23, 5.62], [7.64, 2.38, 5.94], [2.31, 0.76, 6.06], [4.66, 2.92, 6.36], [2.31, 3.18, 7.97], [3.81, 0.53, 8.29], [6.98, 3.7, 8.37], [0.82, 1.05, 8.68], [6.15, 1.35, 10.28], [0.82, 3.46, 10.55], [3.17, 1.84, 10.71], [5.5, 4.02, 11.08], [3.14, 4.2, 12.74], [7.88, 4.85, 12.96], [4.68, 1.72, 12.95], [1.54, 2.06, 13.34], [3.25, 0.77, 15.08], [1.64, 3.74, 15.42], [6.07, 0.3, 15.59], [4.68, 2.95, 15.79], [7.09, 2.74, 17.4], [4.65, 0.58, 17.77], [2.35, 2.21, 17.74], [0.05, 0.09, 18.05], [3.22, 4.58, 19.66], [0.89, 2.44, 19.98], [6.23, 4.05, 20.1], [3.87, 1.89, 20.41], [6.24, 1.66, 22.03], [4.74, 4.3, 22.35], [1.56, 1.12, 22.4], [7.74, 3.79, 22.76], [2.41, 3.5, 24.32], [7.74, 1.41, 24.61], [5.36, 3.0, 24.81], [3.06, 0.8, 25.09], [2.3, 6.86, 3.27], [4.69, 9.04, 3.68], [7.0, 7.41, 3.71], [9.32, 9.52, 4.01], [6.15, 5.03, 5.62], [8.49, 7.18, 5.94], [3.16, 5.56, 6.06], [5.5, 7.71, 6.36], [3.14, 7.97, 7.96], [4.64, 5.32, 8.3], [7.83, 8.51, 8.35], [1.66, 5.84, 8.71], [6.98, 6.13, 10.28], [1.66, 8.24, 10.58], [4.04, 6.63, 10.76], [6.34, 8.86, 11.01], [4.0, 9.09, 12.65], [8.72, 9.55, 13.04], [5.58, 6.52, 13.06], [2.54, 6.89, 13.22], [4.0, 5.59, 15.08], [2.54, 8.37, 15.38], [7.0, 5.17, 15.54], [5.58, 7.73, 15.75], [7.93, 7.54, 17.32], [5.52, 5.36, 17.71], [3.18, 6.96, 17.73], [0.9, 4.92, 18.06], [4.07, 9.37, 19.65], [1.74, 7.23, 20.0], [7.07, 8.85, 20.11], [4.72, 6.69, 20.4], [7.09, 6.46, 22.01], [5.59, 9.1, 22.35], [2.41, 5.91, 22.41], [8.58, 8.59, 22.76], [3.25, 8.3, 24.32], [8.58, 6.21, 24.6], [6.21, 7.8, 24.81], [3.91, 5.6, 25.09], [5.32, 0.29, 3.06], [3.81, 1.76, 4.24], [2.3, 3.22, 5.41], [8.49, 4.7, 6.57], [6.15, 1.38, 7.73], [4.65, 2.86, 8.91], [3.17, 4.32, 10.14], [0.82, 0.99, 11.22], [7.0, 2.5, 12.4], [5.54, 4.05, 13.69], [0.9, 1.24, 15.83], [3.17, 4.55, 17.11], [4.72, 3.05, 18.3], [6.22, 1.58, 19.48], [0.05, 0.11, 20.61], [2.39, 3.44, 21.79], [3.9, 1.97, 22.96], [5.39, 0.53, 24.17], [7.75, 3.89, 25.31], [6.17, 5.1, 3.06], [4.65, 6.56, 4.24], [3.14, 8.02, 5.41], [9.34, 9.51, 6.56], [6.99, 6.17, 7.75], [5.49, 7.65, 8.91], [3.99, 9.11, 10.09], [1.64, 5.76, 11.26], [7.81, 7.34, 12.3], [6.3, 8.92, 13.59], [7.92, 7.52, 14.75], [4.04, 9.29, 17.1], [5.57, 7.83, 18.28], [7.08, 6.38, 19.45], [0.88, 4.91, 20.63], [3.24, 8.24, 21.79], [4.75, 6.77, 22.95], [6.24, 5.33, 24.16], [8.59, 8.69, 25.31], [7.13, 2.5, 14.79]], "top_of_the_easiest_route_A": [[5.3, 4.05, 1.02], [6.82, 1.18, 1.32], [2.38, 4.43, 1.5], [3.8, 1.88, 1.7], [5.43, 0.67, 26.75], [0.71, 0.08, 27.03], [3.82, 3.08, 27.09], [7.02, 2.82, 27.39], [6.14, 8.85, 1.02], [7.67, 5.98, 1.32], [3.22, 9.23, 1.5], [4.64, 6.68, 1.7], [6.27, 5.47, 26.75], [1.55, 4.88, 27.03], [4.67, 7.88, 27.09], [7.87, 7.62, 27.39], [1.46, 2.08, 0.71], [7.63, 3.55, 1.82], [1.59, 2.34, 26.37], [3.09, 0.71, 27.65], [2.31, 6.88, 0.71], [8.48, 8.35, 1.82], [2.43, 7.14, 26.37], [3.93, 5.51, 27.65], [1.46, 2.06, 3.27], [3.86, 4.24, 3.67], [6.17, 2.61, 3.71], [8.49, 4.71, 4.0], [5.33, 0.24, 5.62], [7.66, 2.39, 5.93], [2.34, 0.76, 6.05], [4.68, 2.92, 6.35], [2.35, 3.2, 7.96], [3.85, 0.55, 8.28], [7.02, 3.71, 8.37], [0.85, 1.06, 8.64], [6.23, 1.4, 10.32], [0.86, 3.5, 10.54], [3.24, 1.86, 10.75], [5.56, 4.02, 11.1], [3.21, 4.18, 12.72], [7.81, 4.97, 12.85], [4.8, 1.78, 13.02], [1.53, 2.05, 13.25], [3.17, 0.81, 15.04], [1.67, 3.48, 15.39], [6.05, 0.28, 15.55], [4.76, 2.91, 15.77], [6.97, 2.7, 17.45], [4.62, 0.58, 17.76], [2.31, 2.14, 17.73], [-0.01, 0.03, 18.0], [3.18, 4.58, 19.67], [0.87, 2.41, 19.98], [6.19, 4.04, 20.12], [3.83, 1.88, 20.43], [6.22, 1.66, 22.05], [4.72, 4.29, 22.36], [1.54, 1.1, 22.4], [7.71, 3.79, 22.76], [2.4, 3.5, 24.33], [7.72, 1.4, 24.62], [5.36, 3.0, 24.81], [3.05, 0.79, 25.1], [2.31, 6.86, 3.26], [4.7, 9.04, 3.67], [7.01, 7.42, 3.71], [9.34, 9.52, 4.01], [6.16, 5.04, 5.61], [8.52, 7.19, 5.93], [3.18, 5.56, 6.06], [5.52, 7.72, 6.34], [3.17, 7.98, 7.95], [4.68, 5.33, 8.28], [7.86, 8.52, 8.35], [1.69, 5.84, 8.71], [7.0, 6.14, 10.25], [1.71, 8.26, 10.57], [4.07, 6.65, 10.71], [6.38, 8.91, 10.97], [4.04, 9.12, 12.59], [8.73, 9.57, 12.98], [5.56, 6.59, 13.0], [2.72, 6.88, 13.22], [4.1, 5.52, 15.06], [1.16, 8.15, 14.94], [6.77, 5.47, 15.53], [5.47, 7.83, 15.71], [7.87, 7.48, 17.25], [5.44, 5.36, 17.78], [3.18, 7.04, 17.79], [0.78, 4.78, 18.15], [4.03, 9.38, 19.64], [1.68, 7.22, 20.0], [7.02, 8.82, 20.13], [4.71, 6.69, 20.4], [7.06, 6.45, 22.0], [5.56, 9.1, 22.37], [2.38, 5.91, 22.41], [8.55, 8.57, 22.78], [3.24, 8.29, 24.31], [8.57, 6.21, 24.61], [6.2, 7.8, 24.81], [3.9, 5.6, 25.09], [5.33, 0.3, 3.06], [3.82, 1.76, 4.24], [2.32, 3.23, 5.4], [8.51, 4.71, 6.55], [6.19, 1.39, 7.74], [4.7, 2.87, 8.92], [3.21, 4.32, 10.13], [0.84, 1.02, 11.16], [7.14, 2.53, 12.51], [5.62, 4.07, 13.71], [3.11, 4.51, 17.09], [4.65, 3.04, 18.32], [6.16, 1.55, 19.52], [0.01, 0.1, 20.61], [2.37, 3.43, 21.8], [3.88, 1.96, 22.98], [5.38, 0.52, 24.18], [7.74, 3.89, 25.31], [6.18, 5.1, 3.06], [4.66, 6.56, 4.24], [3.16, 8.03, 5.4], [9.36, 9.52, 6.56], [7.02, 6.18, 7.73], [5.52, 7.67, 8.88], [4.04, 9.14, 10.06], [1.7, 5.78, 11.28], [7.81, 7.38, 12.25], [6.3, 8.97, 13.57], [7.91, 7.54, 14.71], [3.99, 9.31, 17.07], [2.42, 10.58, 15.69], [5.54, 7.85, 18.28], [7.06, 6.38, 19.43], [0.85, 4.89, 20.66], [3.21, 8.23, 21.77], [4.72, 6.76, 22.95], [6.23, 5.33, 24.17], [8.58, 8.69, 25.32], [-0.08, -3.6, 15.95]]}, "notes_on_the_results": {"doubts": ["For Si in place of Cu, with one Cu vacancy, at the boundary: its route along [01-1] passes a form with an atom on another element's site, and such routes weren't sought systematically.", "For Si in place of Cu, with one Cu vacancy, at the boundary: its route along the normal to [01-1] passes a form with an atom on another element's site, and such routes weren't sought systematically.", "For Si in place of Cu, with one Cu vacancy, in the perfect crystal: its route in any direction passes a form with an atom on another element's site, and such routes weren't sought systematically."]}, "run_times": ["search for forms and paths on the learned potential PET-MAD, 2 runs (143 atoms): 34 to 5,159 s each on 16 vCPUs (AMD EPYC 9755, Intel Xeon).", "r²SCAN relaxations of forms, paths and saddles in our DFT code, 16 runs (143 atoms): 14 to 146 s each on one H100.", "force constants on the learned potential PET-MAD, from which DFT's optimiser starts, 13 runs (143 atoms): 44 to 370 s each on 8 vCPUs (AMD EPYC, AMD EPYC 9755, Intel Xeon).", "search for forms and paths on the learned potential PET-MAD, 15 runs (95 to 143 atoms): 2 to 1,218 s each on 8 vCPUs (AMD EPYC, AMD EPYC 9755, Intel Xeon).", "r²SCAN single point, with a search for lower electronic states, in our DFT code, 9 runs (143 atoms): 31 to 58 s each on one H100.", "PBEsol stresses of the perfect crystal, for its lattice, in our DFT code (6 atoms): 51 s on 16 vCPUs (AMD EPYC).", "PBEsol single point, with a search for lower electronic states, in our DFT code, 2 runs (143 atoms): 18 s each on one H100.", "RPBE stresses of the perfect crystal, for its lattice, in our DFT code (6 atoms): 49 s on 16 vCPUs (AMD EPYC).", "RPBE single point, with a search for lower electronic states, in our DFT code, 2 runs (143 atoms): 18 to 27 s each on one H100.", "r²SCAN single point, with a search for lower electronic states, in our DFT code (144 atoms): 30 s on one H200.", "PBEsol single point, with a search for lower electronic states, in our DFT code (144 atoms): 15 s on one H200.", "RPBE single point, with a search for lower electronic states, in our DFT code (144 atoms): 20 s on one H200.", "r²SCAN relaxations of forms, paths and saddles in our DFT code, 9 runs (95 atoms): 108 to 342 s each on 8 vCPUs (AMD EPYC, AMD EPYC 9755, Intel Xeon 6975P-C).", "r²SCAN single point, with a search for lower electronic states, in our DFT code, 9 runs (95 to 96 atoms): 247 to 391 s each on 8 vCPUs (AMD EPYC, AMD EPYC 9755).", "PBEsol single point, with a search for lower electronic states, in our DFT code, 4 runs (95 to 96 atoms): 120 to 138 s each on 8 vCPUs (AMD EPYC, AMD EPYC 9755, Intel Xeon).", "RPBE single point, with a search for lower electronic states, in our DFT code, 4 runs (95 to 96 atoms): 129 to 258 s each on 8 vCPUs (AMD EPYC, AMD EPYC 9755, Intel Xeon)."]}